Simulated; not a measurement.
{"formula": "NaSiON", "space_group": "Pca2_1", "property": "effective masses", "method": {"name": "r²SCAN without spin–orbit coupling or phonons, as the bare bands' conductivity masses, averaged over each edge's carriers at 300 K", "program": "The DFT code and BoltzTraP2 26.3.1", "known_error": "We have no test on bands as narrow as its holes', whose masses depend strongly on the functional, and whose real carriers often hop as small polarons, while in our tests the electrons' masses of 12 semiconductors were 8% off HSE06's."}, "notes": ["A carrier's mass is the harmonic mean over directions.", "The distance to the next band is the least at one k-point, among the states within 0.1 eV of the edge.", "The remaining notes are on the crystal's structure and ground state.", "The gap in r²SCAN is typically 20 to 30% too narrow, by our tests."], "structure": {"cell": {"a": 5.331, "b": 7.177, "c": 4.813}, "sites": [["Na", "4a", 0.0593, 0.1318, 0], ["Si", "4a", 0.0866, 0.6045, 0.0377], ["O", "4a", 0.0026, 0.8171, 0.9895], ["N", "4a", 0.1203, 0.5565, 0.3915]], "relaxed_in": "r²SCAN", "starting_structure": "a guess, made by putting other elements into another crystal's structure, and relaxing or resizing it with learned potentials"}, "values": {"electron_mass_mₑ": 0.47, "electron_masses_by_direction_mₑ": {"along b": 0.42, "along a": 0.48, "along c": 0.51}, "electron_density_of_states_mass_mₑ": 0.46, "effective_density_of_conduction_states_at_300_K_per_cm3": 7.9e+18, "conduction_bottom_at": "Γ", "distance_to_the_next_conduction_band_eV": 2.31, "hole_mass_mₑ": 3.6, "hole_masses_by_direction_mₑ": {"along a": 2.1, "along c": 4.3, "along b": 7.8}, "hole_density_of_states_mass_mₑ": 3.3, "effective_density_of_valence_states_at_300_K_per_cm3": 1.5e+20, "valence_top_at": "Γ", "distance_to_the_next_valence_band_eV": 0.31}, "ground_state": {"method": "r²SCAN", "program": "dft", "energy_above_hull_meV_per_atom": 0, "magnetic_order": "none"}, "run_times": {"this_property": ["r²SCAN single point with band energies, 2 runs (16 atoms, 72 k-points): 16 s (bands at 4 k-points) and 27 s (bands at 63 k-points) on 4 vCPUs (Intel Xeon).", "r²SCAN single point with band energies, 4 runs (16 atoms, 72 k-points): from 6 s (bands at 198 k-points) to 20 s (bands at 320 k-points) on 16 vCPUs, summing to 65 s.", "BoltzTraP2, band interpolation and Boltzmann transport (16 atoms, 3 bands, 320 irreducible k-points): 14 s on 4 vCPUs (AMD EPYC).", "Together these used 21 vCPU-minutes."]}}